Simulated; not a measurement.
{"formula": "RaSb2Cl12", "space_group": "P1", "property": "orbital make-up of the electronic states", "method": {"name": "r²SCAN+rVV10, with Löwdin's projections of the states", "program": "our DFT code", "known_error": "In our tests on 61 crystals, our DFT code and VASP agreed within 0.05 eV on a centre and 1 point on a share nine times in ten, but another choice of orbitals often changes a share by 10 to 60% of itself, and typically moves a centre by 0.1 eV, or by 0.3 for an early metal's d and 0.7 for a metal's p."}, "notes": ["Our DFT code projects the states on free atoms' orbitals, made orthogonal by Löwdin's method, and our own script averages over energy, so counts and shares are approximate.", "A shell's centre is the mean energy of the middle 80% of its filled states, over all its element's atoms, and its marks are the means around their 10% and 90% points. Its count includes its share of the bonds, so a formally empty shell has one too.", "Energies are from the valence-band top, and states are counted down to −17 eV. A shell may have gaps between its marks, so its centre is a mean and needn't be a level. Weight in a distant band can pull a mark far out, and the centre too.", "The shares of the highest filled and the lowest empty state are means over any states that are degenerate with them. Those within 0.3 eV can differ, since a flatter band nearby can outweigh that state.", "The rest of the states lies in shells that aren't named, such as most elements' outer s, or in no orbital, as between the atoms. Most metals' empty p shells aren't projected on, so their neighbours' counts and shares take in part of that weight.", "The empty d shell of Ra is projected on for the shares, and not for the counts.", "The d shell of Ra is wide enough to take in part of the neighbours' states, so its weight in the filled states can be too high.", "These states are calculated without spin–orbit coupling, which would split Sb 5p.", "The remaining notes are on the crystal's structure and ground state.", "Nearly all the compounds of Ra from which the hull is built are copies of like elements' compounds, so a missing competing phase is likelier than usual.", "The gap of a halide in r²SCAN+rVV10 is typically 25 to 35% too narrow, by our tests."], "caution": "The crystal's structure or ground state is in some doubt; see the notes after the results.", "structure": {"cell": {"a": 6.176, "b": 6.619, "c": 12.187, "alpha": 78.87, "beta": 75.47, "gamma": 62.24}, "sites": [["Ra", "1a", 0, 0, 0], ["Sb", "1a", 0.7122, 0.5681, 0.2588], ["Sb", "1a", 0.6754, 0.6632, 0.7423], ["Cl", "1a", 0.0776, 0.4397, 0.7901], ["Cl", "1a", -0.0837, 0.7888, 0.2755], ["Cl", "1a", 0.2486, 0.8893, 0.7236], ["Cl", "1a", 0.4625, 0.9072, 0.1418], ["Cl", "1a", 0.5157, 0.4954, 0.9261], ["Cl", "1a", 0.5299, 0.3569, 0.211], ["Cl", "1a", 0.605, 0.9635, 0.8577], ["Cl", "1a", 0.4076, 0.6978, 0.4195], ["Cl", "1a", 0.7157, 0.368, 0.6498], ["Cl", "1a", 0.8143, 0.8503, 0.5787], ["Cl", "1a", 0.9829, 0.2452, 0.3556], ["Cl", "1a", 1.0099, 0.4625, 0.0764]], "relaxed_in": "r²SCAN+rVV10", "starting_structure": "a guess, made by putting other elements into another crystal's structure, with its cell estimated from like compounds, by learned potentials and a fit to DFT's volumes"}, "values": {"filled_shells": {"Sb 5s": {"electrons_per_atom": 1.3, "centre_eV": -10.11, "lower_mark_eV": -15.4, "upper_mark_eV": -7.8}, "Sb 5p": {"electrons_per_atom": 2.2, "centre_eV": null, "lower_mark_eV": null, "upper_mark_eV": -3.6}, "Cl 3p": {"electrons_per_atom": 5.4, "centre_eV": -1.47, "lower_mark_eV": -3.9, "upper_mark_eV": -0.2}}, "shares_within_0.3_eV_of_the_valence_band_top_percent": {"Cl 3p": 99, "the rest": 1}, "shares_within_0.3_eV_of_the_conduction_band_bottom_percent": {"Cl 3p": 60, "Sb 5s": 33, "Ra 6d": 1, "Sb 5p": 1, "the rest": 4}, "shares_of_the_highest_filled_state_percent": {"Cl 3p": 99}, "shares_of_the_lowest_empty_state_percent": {"Cl 3p": 58, "Sb 5s": 33, "Ra 6d": 1, "Sb 5p": 1, "the rest": 8}}, "ground_state": {"method": "r²SCAN+rVV10", "program": "our DFT code", "energy_above_hull_meV_per_atom": 0, "magnetic_order": "none"}, "notes_on_the_results": {"notes": ["Part of Sb 5p lies far down, among the s bands, which pull its lower mark down to −14.2 eV, and can pull its centre too, which comes out at −7.06 eV, so neither is given as a value.", "The remaining notes are on the crystal's structure and ground state.", "The crystal's relaxation moved far from the starting structure."]}, "run_times": {"this_property": ["Our DFT code, r²SCAN+rVV10 single point with density of states, 2 runs (15 atoms, 75 k-points, 550-point k-mesh for the density of states): 2.3 to 3.6 min each on 16 vCPUs (Intel Xeon).", "Of these, the runs added for the analysis of the shells (methods run: r²SCAN+rVV10) used 36 vCPU-minutes.", "Of these, the runs added for the analysis of the band edges (methods run: r²SCAN+rVV10) used 58 vCPU-minutes.", "A calculation may also rest on runs that weren't added for it."]}}